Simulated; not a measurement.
{"property": "energy of a planar fault", "host": "Nb", "host_structure": "bcc", "fault": "coherent twin boundary on (1 1 2)", "series": ["The coherent twin boundary on (1 1 2) in bcc crystals", "Planar faults in bcc Nb"], "definition": "The energy is the excess over the perfect crystal, for each unit of the fault's area. The crystal is mirrored across the boundary. As it relaxed, its two sides moved 0.5 Å sideways from the ideal structure's.", "method": "r²SCAN, with plane waves and PAW, in a periodic cell of 26 atoms with no vacuum, and two boundaries in its 35 Å. The learned potential PET-MAD relaxed 32 shaken starts, of which 24 covered the two sides' translations, and 4 in cells doubled in the plane. r²SCAN relaxed the ideal structure, the potential's lowest and a shake of the best, with the atoms and the cell's third vector free. No atom was added or removed. The plane waves faded out smoothly about a cutoff of 330 eV, with Gaussian smearing of 0.2 eV, and energies are taken to zero width. It was relaxed on 14×9×1 k-points, and its energy is on 28×17×3. The DFT code's search for lower electronic states ran on each final structure, and included magnetic ones. PBEsol, RPBE and LDA repeated it as single points on r²SCAN's structures, at 300, 300 and 300 eV. The structures were scaled by 0.991 for PBEsol, 1.008 for RPBE and 0.983 for LDA, which brings the pure host to that functional's own volume. There is no spin–orbit coupling, and no vibration or temperature. Neighbours are listed out to 3.49 Å, or to 1.22 times the nearest one's distance if that is more.", "known_errors": "Boundaries of this sort haven't been checked against measurements. Cells half as long again moved 14 faults' energies by 1.2 mJ/m² (0.5%) on average, and at most by 9 (2.5%). A search with about three times the starts changed none of 19 boundaries drawn at random. A metal's expansion is an estimate, corrected by the finer mesh's stress and a guessed stiffness, and can differ by 0.05 Å from its relaxed structure's.", "fault_energy_mJ_per_m2": {"r2SCAN": 239, "PBEsol": 264, "RPBE": 235, "LDA": 273}, "agreement": "The methods agree on the sign. They span 38, or 15% of their mean size.", "at_the_fault_r2SCAN": {"energy_for_each_cell_of_the_plane_meV": 199.5, "area_of_that_cell_ang2": 13.37, "on_the_coarser_mesh_mJ_per_m2": 238, "expansion_along_the_normal_ang": 0.03, "nearest_inequivalent_atoms": [{"element": "Nb", "height_ang": -4.73, "neighbours_ang": "1 Nb at 2.829, 4 Nb at 2.863, 3 Nb at 2.866, 3 Nb at 3.288, 2 Nb at 3.301, 1 Nb at 3.319", "bader_charge_e": 0.01}, {"element": "Nb", "height_ang": -3.38, "neighbours_ang": "2 Nb at 2.846, 1 Nb at 2.851, 2 Nb at 2.861, 2 Nb at 2.866, 1 Nb at 2.908, 1 Nb at 3.242, 2 Nb at 3.289, 2 Nb at 3.299, 1 Nb at 3.320", "bader_charge_e": 0.02}, {"element": "Nb", "height_ang": -2.06, "neighbours_ang": "1 Nb at 2.805, 1 Nb at 2.829, 4 Nb at 2.844, 2 Nb at 2.861, 1 Nb at 3.287, 2 Nb at 3.299, 2 Nb at 3.380", "bader_charge_e": -0.03}, {"element": "Nb", "height_ang": -0.68, "neighbours_ang": "1 Nb at 2.805, 2 Nb at 2.842, 2 Nb at 2.861, 1 Nb at 2.908, 4 Nb at 3.060, 1 Nb at 3.242, 2 Nb at 3.380", "bader_charge_e": 0.01}]}, "starts_on_the_coarser_mesh_r2SCAN": [{"start": "the ideal structure", "atoms": 26, "energy_mJ_per_m2": 273, "sideways_move_from_the_ideal_ang": 0.0}, {"start": "the ideal structure", "atoms": 26, "energy_mJ_per_m2": 238, "sideways_move_from_the_ideal_ang": 0.48, "ended": "as the one given"}, {"start": "the potential's lowest", "atoms": 26, "energy_mJ_per_m2": 233, "sideways_move_from_the_ideal_ang": 0.47}, {"start": "the potential's lowest", "atoms": 26, "energy_mJ_per_m2": 233, "sideways_move_from_the_ideal_ang": 0.46}, {"start": "a shake of the best", "atoms": 26, "energy_mJ_per_m2": 238, "sideways_move_from_the_ideal_ang": 0.48}], "perfect_crystal_r2SCAN": {"space_group": "Im-3m (229)", "unstrained_cell_to_which_the_indices_refer": {"a_ang": 3.304, "b_ang": 3.304, "c_ang": 3.304, "alpha": 90.0, "beta": 90.0, "gamma": 90.0}, "bulk_modulus_at_fixed_shape_and_sites_GPa": 174, "atoms": [{"element": "Nb", "neighbours_ang": "8 Nb at 2.861, 6 Nb at 3.304", "bader_charge_e": 0.0}]}, "structure_r2SCAN": {"space_group": "Pnnm (58)", "cell_ang": [[2.861, 0.0, 0.0], [0.0, 4.672, 0.0], [0.0, 0.0, 35.13]], "atoms_ang": ["Nb 0.498 2.336 0.657", "Nb 2.408 0.000 2.002", "Nb 1.450 2.336 3.358", "Nb 0.489 0.000 4.710", "Nb 2.375 2.336 6.054", "Nb 1.430 0.000 7.378", "Nb 0.584 2.336 8.758", "Nb 2.015 0.000 10.121", "Nb -0.001 2.336 11.501", "Nb 0.944 0.000 12.824", "Nb 1.919 2.336 14.168", "Nb 0.019 0.000 15.521", "Nb 0.978 2.336 16.876", "Nb 1.929 0.000 18.222", "Nb 0.018 2.336 19.567", "Nb 0.977 0.000 20.922", "Nb 1.938 2.336 22.275", "Nb 0.052 0.000 23.619", "Nb 0.997 2.336 24.943", "Nb 1.842 0.000 26.323", "Nb 0.411 2.336 27.686", "Nb 2.427 0.000 29.066", "Nb 1.482 2.336 30.389", "Nb 0.507 0.000 31.733", "Nb 2.407 2.336 33.086", "Nb 1.449 0.000 34.441"]}, "run_times": ["r²SCAN relaxation of the perfect crystal, in the DFT code (1 atoms): 10 s on 8 vCPUs (AMD EPYC).", "a search of a boundary's structures on the learned potential PET-MAD (26 atoms): 52 s on 16 vCPUs (AMD EPYC).", "r²SCAN relaxation of a fault, with single points of it and of the perfect crystal, in the DFT code (26 atoms): 2,596 s on 16 vCPUs (Intel Xeon).", "PBEsol search for the perfect crystal's volume, in the DFT code (1 atoms): 4 s on 8 vCPUs (AMD EPYC).", "PBEsol single points on r²SCAN's structures, in the DFT code (26 atoms): 327 s on 16 vCPUs (Intel Xeon 6975P-C).", "RPBE search for the perfect crystal's volume, in the DFT code (1 atoms): 4 s on 8 vCPUs (AMD EPYC).", "RPBE single points on r²SCAN's structures, in the DFT code (26 atoms): 452 s on 16 vCPUs (Intel Xeon 6975P-C).", "LDA search for the perfect crystal's volume, in the DFT code (1 atoms): 4 s on 8 vCPUs (AMD EPYC).", "LDA single points on r²SCAN's structures, in the DFT code (26 atoms): 559 s on 16 vCPUs (Intel Xeon 6975P-C)."]}